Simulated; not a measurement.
{"material": "F-43m HfPdSn(110) on Pnma GeS(100)", "family": "junctions of semiconductors and insulators", "design": {"substrate": "GeS", "film": "HfPdSn", "fit": 1}, "method": "One abrupt interface between two stoichiometric slabs in vacuum, at 0 K, with the film strained to the substrate. Indices are on the axes of each space group's standard setting. Each crystal was relaxed beforehand in r²SCAN+rVV10 in VASP. The learned potential PET-MAD ranked its faces and endings, and with D3 chose the arrangement, and but for magnetic metals and some other magnets set the film's thinning and inner displacements and each slab's far face, which DFT holds as they are. r²SCAN+rVV10 in our DFT code (PAW, 480 eV, dipole correction) relaxed up to 6 Å on each side of the interface, and the same atoms of each slab alone, for up to three pairs of endings. The values are those of the pair with the highest work of separation less the cost of its two cuts, which is the potential's less what the bare slabs gain in DFT. Band edges are those of the unstrained bulk crystals in HSE06, plus any spin–orbit shift from r²SCAN in VASP, lined up by the atoms' potentials in each slab's middle, and followed to the interface along any field there.", "check_against_measurements": {"summary": "The valence offsets were compared with published measurements on 103 pairs, whatever face was measured, and the conduction offsets on 40, many of them derived from measured gaps. They were 0.91 and 0.93 eV off (root mean square). Half of the valence offsets were within 0.38 eV, but 19 missed by over 1 eV, and the worst by 3.9 eV. Sorted afterwards, those with a face that is said to be made neutral by a partly filled plane, or with a warning of a field, did no better than predicting no change, and those with a gap of over 6 eV were about 1.2 eV off. The work and the dipole are unchecked. About a fifth of the library was added after this comparison: most of its magnets, ordered alloys and semimetals, every crystal of over 24 atoms, and those with Pr, Nd or a noble gas.", "properties": {"valence offset": {"bar": "missed, with a mean error in a change of 0.92 eV, against a bar of 0.35 and 1.76 for predicting no change", "least_change_taken_as_resolved": "0.95 eV"}, "conduction offset": {"bar": "missed, with a mean error in a change of 0.70 eV, against a bar of 0.35 and 1.42 for predicting no change", "least_change_taken_as_resolved": "0.95 eV"}}}, "known_limit": "Our DFT code often warns that a k-mesh, which is shifted off Γ, lacks the crystal's symmetry. For 107 bulk crystals with that warning, the HSE06 gaps were within 0.1 eV of VASP's. Its effect on the slabs is untested.", "warnings": ["Nothing tests how far the two crystals would react in time, or whether this interface could be grown. Other faces, endings or oxygen contents can give very different values."], "caution": "Some of these results are doubtful; see the notes after them.", "substrate": {"formula": "GeS", "space_group": "Pnma", "lattice_lengths_A": [10.519, 3.602, 4.409], "face": "(100)", "cells_in_the_ending": 1, "outer_planes_before_relaxing": "GeS, GeS at 2.5 Å", "on_the_relaxed_bare_face": "each element's outermost atom lies at a depth of 0.0 Å for Ge and 0.3 Å for S", "hse06_gap_eV": 1.69, "r2scan_rvv10_gap_without_spin_orbit_coupling_eV": 1.3, "spin_orbit_coupling_included": true, "bare_ionisation_energy_eV": 5.16, "bare_electron_affinity_eV": 3.47}, "film": {"formula": "HfPdSn", "space_group": "F-43m", "lattice_lengths_A": [6.301, 6.301, 6.301], "face": "(110)", "cells_in_the_ending": 1, "outer_planes_before_relaxing": "HfPdSn, HfPdSn at 2.2 Å", "on_the_relaxed_bare_face": "each element's outermost atom lies at a depth of 0.0 Å for Sn, 0.4 Å for Pd and 0.4 Å for Hf", "note": "The lattice lengths are the unstrained crystal's, and the bare levels the strained film's.", "hse06_gap_eV": 0.58, "r2scan_rvv10_gap_without_spin_orbit_coupling_eV": 0.48, "spin_orbit_coupling_included": true, "bare_ionisation_energy_eV": 4.72, "bare_electron_affinity_eV": 4.14}, "fit": "3 cells of HfPdSn(110) on 5 of GeS(100), with [1-10] along [001], in 79.4 Å² and 190 atoms; the film is strained by −1.0% and −4.7% in the plane and +2.5% along its normal", "values": {"valence_offset_eV": 0.54, "conduction_offset_eV": -0.57, "work_of_separation_J_per_m2": 1.33, "shortest_distance_across_A": 2.5, "interface_dipole_eV": 0.1, "alignment": "straddling (type I), with the lower conduction edge in HfPdSn and the higher valence edge in HfPdSn"}, "standard_errors": {}, "definitions": {"valence_offset_eV": "The film's valence edge less the substrate's.", "conduction_offset_eV": "The film's conduction edge less the substrate's.", "work_of_separation_J_per_m2": "The energy to part the interface into two relaxed slabs, with the film still strained.", "shortest_distance_across_A": "The shortest distance between an atom of the substrate and one of the film.", "interface_dipole_eV": "How far joining raises the film's levels against the substrate's, from where a common vacuum level puts them."}, "search": ["the learned potential PET-MAD, with D3's dispersion, relaxed 32 placings, and has a work of separation of 1.22 J/m² for this one", "GeS ends, before relaxing and in one cell of its face, in GeS, GeS at 2.5 Å", "HfPdSn ends, before relaxing and in one cell of its face, in HfPdSn, HfPdSn at 2.2 Å"], "other_endings": [], "bonding": "shortest distance across 2.50 Å (Pd–Ge, the film's atom first); contacts within 1.17 times their covalent radii and 0.7 Å of both atoms' shortest: Pd–Ge 3.8 per nm² at 2.50–2.84 Å, Pd–S 1.3 per nm² at 2.52 Å, Hf–S 3.8 per nm² at 2.58–2.68 Å, Sn–Ge 3.8 per nm² at 2.74–2.90 Å, Hf–Ge 8.8 per nm² at 2.81–3.37 Å", "structure": {"cell_A": [[0.0, 4.409, 0.0], [-18.01, 0.0, 0.0], [0.0, 0.0, 60.48]], "symbols": "Ge S S Ge Ge S S Ge Ge S S Ge Ge S S Ge Ge S S Ge Ge S S Ge Ge S S Ge Ge S S Ge Ge S S Ge Ge S S Ge Ge S S Ge Ge S S Ge Ge S S Ge Ge S S Ge Ge S S Ge Ge S S Ge Ge S S Ge Ge S S Ge Ge S S Ge Ge S S Ge Ge S S Ge Ge S S Ge Ge S S Ge Ge S S Ge Ge S S Ge Hf Pd Sn Hf Pd Sn Hf Pd Sn Hf Pd Sn Hf Pd Sn Hf Pd Sn Hf Pd Sn Hf Pd Sn Hf Pd Sn Hf Pd Sn Hf Pd Sn Hf Pd Sn Hf Pd Sn Hf Pd Sn Hf Pd Sn Hf Pd Sn Hf Pd Sn Hf Pd Sn Hf Pd Sn Hf Pd Sn Hf Pd Sn Hf Pd Sn Hf Pd Sn Hf Pd Sn Hf Pd Sn Hf Pd Sn Hf Pd Sn Hf Pd Sn Hf Pd Sn Hf Pd Sn", "substrate_atoms": 100, "positions_from_the_learned_potential_A": [[-11.71, 2.65, 6.65], [-13.51, 4.25, 6.96], [-11.7, 2.06, 8.99], [-13.5, 0.46, 9.29], [-11.71, 3.83, 12.01], [-13.51, 2.24, 12.31], [-11.71, 0.03, 14.38], [-13.51, 1.63, 14.67], [-11.71, 2.78, 17.27], [-13.51, 4.38, 17.57], [-11.71, 2.17, 19.64], [-13.51, 0.58, 19.93], [-11.71, 3.83, 22.53], [-13.51, 2.24, 22.83], [-11.71, 0.03, 24.9], [-13.51, 1.63, 25.19], [-11.87, 2.71, 28.07], [-13.49, 4.24, 28.53], [-11.3, 1.82, 30.8], [-14.71, 0.82, 32.14], [-8.11, 2.65, 6.65], [-9.9, 4.25, 6.96], [-8.1, 2.06, 8.99], [-9.9, 0.46, 9.29], [-8.1, 3.83, 12.01], [-9.91, 2.24, 12.31], [-8.1, 0.03, 14.38], [-9.91, 1.63, 14.67], [-8.1, 2.78, 17.27], [-9.91, 4.38, 17.57], [-8.1, 2.17, 19.64], [-9.91, 0.58, 19.93], [-8.1, 3.83, 22.53], [-9.91, 2.24, 22.83], [-8.1, 0.03, 24.9], [-9.91, 1.63, 25.19], [-8.1, 2.63, 27.78], [-9.91, 4.19, 28.31], [-7.96, 1.96, 30.16], [-9.59, 0.29, 30.61], [-4.5, 2.65, 6.65], [-6.3, 4.25, 6.96], [-4.5, 2.06, 8.99], [-6.3, 0.46, 9.29], [-4.5, 3.83, 12.01], [-6.3, 2.24, 12.31], [-4.5, 0.03, 14.38], [-6.3, 1.63, 14.67], [-4.5, 2.78, 17.27], [-6.3, 4.38, 17.57], [-4.5, 2.17, 19.64], [-6.3, 0.58, 19.93], [-4.5, 3.83, 22.53], [-6.3, 2.24, 22.83], [-4.5, 0.03, 24.9], [-6.3, 1.63, 25.19], [-4.51, 2.82, 27.67], [-6.32, 4.26, 28.11], [-4.42, 2.27, 30.3], [-6.06, 0.61, 30.62], [-0.9, 2.65, 6.65], [-2.7, 4.25, 6.96], [-0.9, 2.06, 8.99], [-2.7, 0.46, 9.29], [-0.9, 3.83, 12.01], [-2.7, 2.24, 12.31], [-0.9, 0.03, 14.38], [-2.7, 1.63, 14.67], [-0.9, 2.78, 17.27], [-2.7, 4.38, 17.57], [-0.9, 2.17, 19.64], [-2.7, 0.58, 19.93], [-0.9, 3.83, 22.53], [-2.7, 2.24, 22.83], [-0.9, 0.03, 24.9], [-2.7, 1.63, 25.19], [-0.9, 2.8, 27.64], [-2.74, 4.39, 28.04], [-1.03, 2.17, 29.98], [-2.71, 0.53, 30.46], [-15.31, 2.65, 6.65], [-17.11, 4.25, 6.96], [-15.31, 2.06, 8.99], [-17.11, 0.46, 9.29], [-15.31, 3.83, 12.01], [-17.11, 2.24, 12.31], [-15.31, 0.03, 14.38], [-17.11, 1.63, 14.67], [-15.31, 2.78, 17.27], [-17.11, 4.38, 17.57], [-15.31, 2.17, 19.64], [-17.11, 0.58, 19.93], [-15.31, 3.83, 22.53], [-17.11, 2.24, 22.83], [-15.31, 0.03, 24.9], [-17.11, 1.63, 25.19], [-15.25, 2.83, 27.94], [-17.12, 4.36, 28.14], [-15.66, 2.19, 30.41], [-17.36, 0.61, 30.53], [-13.61, 0.74, 53.47], [-15.11, 2.95, 53.53], [-16.7, 0.74, 53.83], [-16.56, 2.94, 51.36], [-12.06, 0.74, 51.28], [-13.58, 2.94, 51.3], [-13.56, 0.74, 49.03], [-15.07, 2.94, 49.03], [-16.59, 0.73, 49.02], [-16.56, 2.94, 46.74], [-12.07, 0.73, 46.74], [-13.59, 2.94, 46.74], [-13.56, 0.74, 44.46], [-15.07, 2.94, 44.46], [-16.59, 0.73, 44.46], [-16.56, 2.94, 42.18], [-12.07, 0.73, 42.18], [-13.59, 2.94, 42.17], [-13.56, 0.74, 39.89], [-15.07, 2.94, 39.89], [-16.59, 0.73, 39.89], [-16.58, 2.95, 37.63], [-12.05, 0.74, 37.61], [-13.58, 2.95, 37.66], [-13.56, 0.77, 35.43], [-15.09, 2.99, 35.44], [-16.58, 0.78, 35.33], [-16.4, 2.99, 32.87], [-12.05, 0.78, 32.94], [-13.44, 2.97, 33.35], [-7.6, 0.74, 53.47], [-9.11, 2.95, 53.53], [-10.7, 0.74, 53.83], [-10.55, 2.94, 51.36], [-6.06, 0.74, 51.28], [-7.57, 2.94, 51.3], [-7.56, 0.74, 49.03], [-9.07, 2.94, 49.03], [-10.59, 0.73, 49.02], [-10.56, 2.94, 46.74], [-6.06, 0.73, 46.74], [-7.58, 2.94, 46.74], [-7.56, 0.74, 44.46], [-9.07, 2.94, 44.46], [-10.59, 0.73, 44.46], [-10.56, 2.94, 42.18], [-6.06, 0.73, 42.18], [-7.58, 2.94, 42.17], [-7.56, 0.74, 39.89], [-9.07, 2.94, 39.89], [-10.59, 0.73, 39.89], [-10.55, 2.95, 37.61], [-6.06, 0.73, 37.6], [-7.59, 2.93, 37.61], [-7.57, 0.72, 35.35], [-9.11, 2.94, 35.36], [-10.6, 0.76, 35.24], [-10.41, 3.06, 32.83], [-6.01, 0.61, 33.09], [-7.56, 2.83, 33.13], [-1.6, 0.74, 53.47], [-3.11, 2.95, 53.53], [-4.7, 0.74, 53.83], [-4.55, 2.94, 51.36], [-0.05, 0.74, 51.28], [-1.57, 2.94, 51.3], [-1.55, 0.74, 49.03], [-3.06, 2.94, 49.03], [-4.58, 0.73, 49.02], [-4.55, 2.94, 46.74], [-0.06, 0.73, 46.74], [-1.58, 2.94, 46.74], [-1.55, 0.74, 44.46], [-3.06, 2.94, 44.46], [-4.58, 0.73, 44.46], [-4.55, 2.94, 42.18], [-0.06, 0.73, 42.18], [-1.58, 2.94, 42.17], [-1.55, 0.74, 39.89], [-3.06, 2.94, 39.89], [-4.58, 0.73, 39.89], [-4.55, 2.93, 37.6], [-0.07, 0.74, 37.61], [-1.59, 2.94, 37.6], [-1.53, 0.72, 35.28], [-3.06, 2.92, 35.32], [-4.56, 0.71, 35.3], [-4.47, 2.87, 32.88], [-18.0, 0.72, 33.05], [-1.56, 2.91, 33.03]], "relaxed_positions_A": [[-11.71, 2.65, 6.65], [-13.51, 4.25, 6.96], [-11.7, 2.06, 8.99], [-13.5, 0.46, 9.29], [-11.71, 3.83, 12.01], [-13.51, 2.24, 12.31], [-11.71, 0.03, 14.38], [-13.51, 1.63, 14.67], [-11.71, 2.78, 17.27], [-13.51, 4.38, 17.57], [-11.71, 2.17, 19.64], [-13.51, 0.58, 19.93], [-11.71, 3.83, 22.53], [-13.51, 2.24, 22.83], [-11.71, 0.03, 24.9], [-13.51, 1.63, 25.19], [-11.84, 2.69, 28.12], [-13.5, 4.23, 28.52], [-11.33, 1.91, 30.7], [-14.78, 0.73, 32.18], [-8.11, 2.65, 6.65], [-9.9, 4.25, 6.96], [-8.1, 2.06, 8.99], [-9.9, 0.46, 9.29], [-8.1, 3.83, 12.01], [-9.91, 2.24, 12.31], [-8.1, 0.03, 14.38], [-9.91, 1.63, 14.67], [-8.1, 2.78, 17.27], [-9.91, 4.38, 17.57], [-8.1, 2.17, 19.64], [-9.91, 0.58, 19.93], [-8.1, 3.83, 22.53], [-9.91, 2.24, 22.83], [-8.1, 0.03, 24.9], [-9.91, 1.63, 25.19], [-8.05, 2.72, 27.71], [-9.92, 4.22, 28.24], [-7.97, 2.01, 30.03], [-9.63, 0.37, 30.52], [-4.5, 2.65, 6.65], [-6.3, 4.25, 6.96], [-4.5, 2.06, 8.99], [-6.3, 0.46, 9.29], [-4.5, 3.83, 12.01], [-6.3, 2.24, 12.31], [-4.5, 0.03, 14.38], [-6.3, 1.63, 14.67], [-4.5, 2.78, 17.27], [-6.3, 4.38, 17.57], [-4.5, 2.17, 19.64], [-6.3, 0.58, 19.93], [-4.5, 3.83, 22.53], [-6.3, 2.24, 22.83], [-4.5, 0.03, 24.9], [-6.3, 1.63, 25.19], [-4.41, 2.88, 27.61], [-6.27, 4.34, 28.14], [-4.45, 2.35, 30.11], [-6.04, 0.73, 30.46], [-0.9, 2.65, 6.65], [-2.7, 4.25, 6.96], [-0.9, 2.06, 8.99], [-2.7, 0.46, 9.29], [-0.9, 3.83, 12.01], [-2.7, 2.24, 12.31], [-0.9, 0.03, 14.38], [-2.7, 1.63, 14.67], [-0.9, 2.78, 17.27], [-2.7, 4.38, 17.57], [-0.9, 2.17, 19.64], [-2.7, 0.58, 19.93], [-0.9, 3.83, 22.53], [-2.7, 2.24, 22.83], [-0.9, 0.03, 24.9], [-2.7, 1.63, 25.19], [-1.01, 2.76, 27.62], [-2.69, 4.36, 27.96], [-1.1, 2.05, 29.98], [-2.85, 0.96, 31.46], [-15.31, 2.65, 6.65], [-17.11, 4.25, 6.96], [-15.31, 2.06, 8.99], [-17.11, 0.46, 9.29], [-15.31, 3.83, 12.01], [-17.11, 2.24, 12.31], [-15.31, 0.03, 14.38], [-17.11, 1.63, 14.67], [-15.31, 2.78, 17.27], [-17.11, 4.38, 17.57], [-15.31, 2.17, 19.64], [-17.11, 0.58, 19.93], [-15.31, 3.83, 22.53], [-17.11, 2.24, 22.83], [-15.31, 0.03, 24.9], [-17.11, 1.63, 25.19], [-15.25, 2.79, 27.94], [-17.14, 4.27, 28.21], [-15.61, 2.08, 30.36], [-17.43, 0.59, 30.46], [-13.64, 0.8, 53.4], [-15.14, 3.0, 53.46], [-16.73, 0.79, 53.77], [-16.59, 2.99, 51.29], [-12.09, 0.79, 51.22], [-13.61, 3.0, 51.24], [-13.59, 0.79, 48.96], [-15.1, 2.99, 48.96], [-16.62, 0.79, 48.96], [-16.59, 2.99, 46.68], [-12.1, 0.79, 46.68], [-13.62, 2.99, 46.68], [-13.59, 0.79, 44.39], [-15.1, 2.99, 44.39], [-16.62, 0.79, 44.39], [-16.59, 2.99, 42.11], [-12.1, 0.79, 42.11], [-13.62, 2.99, 42.11], [-13.59, 0.79, 39.83], [-15.1, 2.99, 39.83], [-16.62, 0.79, 39.82], [-16.61, 3.0, 37.55], [-12.09, 0.8, 37.53], [-13.62, 3.01, 37.57], [-13.58, 0.83, 35.32], [-15.11, 3.03, 35.3], [-16.61, 0.81, 35.25], [-16.44, 2.93, 32.76], [-12.03, 0.85, 32.88], [-13.4, 3.04, 33.26], [-7.63, 0.8, 53.4], [-9.14, 3.0, 53.46], [-10.73, 0.79, 53.77], [-10.58, 2.99, 51.29], [-6.09, 0.79, 51.22], [-7.6, 3.0, 51.24], [-7.59, 0.79, 48.96], [-9.09, 2.99, 48.96], [-10.62, 0.79, 48.96], [-10.59, 2.99, 46.68], [-6.09, 0.79, 46.68], [-7.61, 2.99, 46.68], [-7.59, 0.79, 44.39], [-9.09, 2.99, 44.39], [-10.62, 0.79, 44.39], [-10.59, 2.99, 42.11], [-6.09, 0.79, 42.11], [-7.61, 2.99, 42.11], [-7.59, 0.79, 39.83], [-9.09, 2.99, 39.83], [-10.62, 0.79, 39.82], [-10.58, 3.0, 37.53], [-6.08, 0.78, 37.53], [-7.61, 2.99, 37.54], [-7.57, 0.79, 35.25], [-9.12, 3.01, 35.29], [-10.6, 0.82, 35.19], [-10.37, 3.12, 32.77], [-6.0, 0.75, 32.95], [-7.53, 2.97, 33.07], [-1.63, 0.8, 53.4], [-3.14, 3.0, 53.46], [-4.73, 0.79, 53.77], [-4.58, 2.99, 51.29], [-0.08, 0.79, 51.22], [-1.6, 3.0, 51.24], [-1.58, 0.79, 48.96], [-3.09, 2.99, 48.96], [-4.61, 0.79, 48.96], [-4.58, 2.99, 46.68], [-0.09, 0.79, 46.68], [-1.61, 2.99, 46.68], [-1.58, 0.79, 44.39], [-3.09, 2.99, 44.39], [-4.61, 0.79, 44.39], [-4.58, 2.99, 42.11], [-0.09, 0.79, 42.11], [-1.61, 2.99, 42.11], [-1.58, 0.79, 39.83], [-3.09, 2.99, 39.83], [-4.61, 0.79, 39.82], [-4.59, 2.98, 37.52], [-0.09, 0.78, 37.55], [-1.63, 2.98, 37.54], [-1.57, 0.73, 35.25], [-3.1, 2.96, 35.25], [-4.59, 0.76, 35.22], [-4.46, 3.02, 32.7], [-18.03, 0.66, 32.97], [-1.51, 2.88, 33.08]], "largest_force_eV_per_A": 0.071}, "notes_on_the_results": {"warnings": ["Alone, the slab of HfPdSn has states deep in its gap, as a face that isn't fully reconstructed does. Its bare levels, the dipole and the work may therefore be far from a real surface's, and so may the line-up where the crystals hardly bond.", "The joined cell has next to no gap in r²SCAN, so the offsets depend on how the states there are filled.", "The joined cell has rearranged, moving an atom of Ge in GeS by 2.1 Å, and another search could end elsewhere.", "The crystals have begun to react or mix, and the values include that. These atoms have lost at least half of their shortest bonds to their own crystal, and are bonded to the other: 1 Ge of GeS (from S to Sn)."]}, "run_times": ["structure search with the learned potential PET-MAD and D3 (190 atoms): 369 s on 16 vCPUs (AMD EPYC).", "r²SCAN+rVV10 potentials and edges of a bulk crystal in our DFT code, 2 runs (3 to 8 atoms): 6 to 12 s each on 16 vCPUs (Intel Xeon).", "HSE06 band edges of a bulk crystal in our DFT code, 2 runs (3 to 8 atoms): 6 to 8 s each on 16 vCPUs (AMD EPYC).", "r²SCAN+rVV10 relaxation of a slab in our DFT code, 3 runs (90 to 190 atoms): 151 to 2,715 s each on 16 vCPUs (AMD EPYC, Intel Xeon).", "r²SCAN+rVV10 single point of a slab in our DFT code (190 atoms): 553 s on 60 vCPUs (Intel Xeon).", "r²SCAN+rVV10 single point of a slab in our DFT code, 2 runs (90 to 100 atoms): 124 to 189 s each on 16 vCPUs (AMD EPYC, Intel Xeon)."]}